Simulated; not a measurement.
{"reaction": "SiHCl(CH3)2 + HCl → SiHCl2CH3 + CH4", "what": "Protolysis in the gas: the Cl of HCl takes the place of CH3 on Si, and that leaves with its H.", "about": "One reaction of two uncharged molecules in the gas. The first is a precursor for atomic layer or chemical vapour deposition, a fragment of one or the product of its earlier exchanges, and the other a co-reactant, etchant, by-product or radical that it may meet. Such reactions run where doses overlap, and are only analogues of those on a surface. The reaction was listed by rule, so the same pair may react faster in another way, and its molecules may never have been made. Each is taken as a monomer, though some, such as BH3 and many of Al's, dimerise. Formulas show which atoms are joined, and no multiple bonds.", "method": {"program": "PySCF 2.15.1, in Gaussian basis sets with density fitting. Elements beyond Kr have scalar-relativistic core potentials, and lighter ones no relativity.", "search": "The learned potential OrbMol-v2 searched each molecule's shapes, conformers and spins. It sought the path from random guesses with the bonds half made, and by drawing the free molecules together, and followed each saddle down on both sides. Isomers of one complex are taken to interconvert freely.", "structures": "The lowest few forms of each molecule and the lowest path's saddles were relaxed in ωB97X-D3(BJ), in def2-TZVP with def2-SVP on C and H. So were that path's intermediates, and the reactants' complex and the deepest one where the potential binds them by over 34 kJ/mol, in one whole spin. That functional also gave the harmonic vibrations (by finite differences), the dipoles, the Mayer bond orders and the Hirshfeld charges, whose free atoms are spherical, spin-restricted Hartree–Fock ones.", "energies": "Single points on those structures in def2-TZVPD, with no counterpoise correction. ωB97M-V is the main method, and each molecule has the spin that is lowest in it. Open shells are unrestricted, and so is a singlet saddle, pair's complex or molecule with a partly filled d shell, where ωB97X-D3(BJ) finds that lower. Those states were tested for stability only in that functional, from which the others start. The d⁰ molecules of Cr, Ru and Os were tested too, unless a doubt says otherwise, but are taken as open shells only where all four functionals prefer that by 8 kJ/mol or more, since exact exchange favours it. Other singlet molecules are restricted and untested. r²SCAN has no exact exchange, and usually puts barriers too low. Spin–orbit coupling is left out, but for the levels of free O, OH and halogen atoms, which are from separate first-order PBE0 runs in our DFT code.", "CCSD(T)": "On restricted Hartree–Fock orbitals with a frozen core, in def2-TZVPP, plus MP2's change on going to def2-QZVPP. It isn't extrapolated to a complete basis. Transition metals' outer s and p shells, and the d shells of Ga to Br and In to I, are correlated in these valence bases with no counterpoise correction, which overbinds their saddles and complexes (by up to 26 kJ/mol, or 39%, in a few tests in MP2).", "thermal_terms": "Ideal gases at 1 bar, of rigid rotors with unscaled harmonic vibrations, each in one conformer. The entropy of modes under about 100 cm⁻¹ is damped by Grimme's formula. All the methods share these terms.", "rates": "Transition-state theory from the free reactants over each saddle, with Eckart's tunnelling. That is in series with their meeting, as hard spheres 5 Å across, and with the products' parting, by detailed balance with such a meeting (or for a single product, with its falling apart at kT/h). They're forward rates, in the limit of high pressure, with any complex in a steady state. An error of 10 kJ/mol changes one eightfold at 300 °C. The shared entropies' error can be tenfold too, and isn't in the spread."}, "known_errors": ["Against measurements on small molecules, ωB97M-V missed three of our five marks. Its reaction enthalpies are off by 7 kJ/mol on average (8%) in 27 cases with no transition metal, which passed, and by 20 (24%) in 14 with one, which missed. Its 16 rates of abstraction are off threefold on average, which passed. Its 12 other rates are off twentyfold, and their changes between like cases by 106%, which missed. The worst are its only two of transition metals: Ti(NMe2)4 with NH3 is ten million times too slow, for no known reason, and Fe(CO)4 with H2, which changes spin, 20,000 times too fast. Its 20 activation energies are off by 7 kJ/mol (42%), which missed. In that order CCSD(T), which lacks that Ti case, is off by 6%, 16%, elevenfold, eightfold and 21%. Four more cases have no calculated rate. Nearly all the rates are of silanes and germanes, and none is of Mo, W, Ru, Rh or Ir, nor of an exchange between centres, a silylation, an addition to an oxo or a transfer of O.", "In 47 random cases with a rate, most of them small, a separate search from other random starts gave one over ten times higher in 1 (2%), by 300,000 times, and over ten times lower in 2.", "DFT refines only the potential's lowest saddle for a stage, unless that fails. "], "molecules": {"SiHCl(CH3)2": {"spin": "singlet", "reacting_bonds": ["Si–C 1.86 Å, order 1.13"], "charges_e": ["Si +0.37"], "dipole_D": 2.2, "symmetry_number": 1}, "HCl": {"spin": "singlet", "reacting_bonds": ["H–Cl 1.28 Å, order 0.99"], "dipole_D": 1.26, "symmetry_number": 1}, "SiHCl2CH3": {"spin": "singlet", "reacting_bonds": ["Si–Cl 2.05 Å, order 1.16"], "charges_e": ["Si +0.36"], "dipole_D": 2.09, "symmetry_number": 1}, "CH4": {"spin": "singlet", "reacting_bonds": ["H–C 1.10 Å, order 1.00"], "dipole_D": 0.0, "symmetry_number": 12}}, "reaction_enthalpy_at_298_K_kJ_mol": {"ωB97M-V": -94.1, "PW6B95-D3(BJ)": -98.1, "PBE0-D3(BJ)": -93.3, "r²SCAN-D4": -97.7, "CCSD(T)": -93.0, "range": "5.1 kJ/mol, 5% of their mean size", "signs": "agree"}, "of_which_zero_point_kJ_mol": 7.8, "reaction_entropy_at_298_K_J_mol_K": -5.9, "ωB97M-V_reaction_free_energy_at_1_bar_kJ_mol": {"100 °C": -91.8, "200 °C": -91.0, "300 °C": -90.0, "400 °C": -88.8}, "paths": [{"whole_spin": "singlet", "tries": 192, "path": "The lowest found. A lower one may exist.", "stages": [{"saddle_between": "the reactants' complex and the products' complex, by descents in DFT", "imaginary_mode_cm-1": "481i", "enthalpy_over_the_free_reactants_at_298_K_kJ_mol": {"ωB97M-V": 152.0, "PW6B95-D3(BJ)": 145.5, "PBE0-D3(BJ)": 136.6, "r²SCAN-D4": 134.6, "CCSD(T)": 164.3, "range": "29.7 kJ/mol, 20% of their mean size", "signs": "agree"}, "of_which_zero_point_kJ_mol": 5.8, "entropy_at_298_K_J_mol_K": -146.3, "parting": ["Si–C 2.11 Å, order 0.62", "H–Cl 1.76 Å, order 0.32"], "forming": ["Si–Cl 2.56 Å, order 0.50", "H–C 1.25 Å, order 0.51"], "other_bonds_between_the_two": ["Si–H 1.80 Å, order 0.17"], "charge_on_the_first_reactants_atoms_e": 0.23, "structure_Å": "C 0.00 0.00 0.00; H -0.84 -0.10 -0.70; H -0.20 -0.57 0.92; H 0.91 -0.42 -0.44; Si 0.31 1.78 0.41; H 1.40 2.65 -0.03; C -0.42 2.35 2.31; H -0.48 3.42 2.10; H -1.38 1.84 2.17; H -0.14 2.23 3.37; Cl -1.31 2.76 -0.52; Cl 2.18 0.91 1.92; H 0.67 1.76 2.18"}]}], "rates": {"°C": [100, 200, 300, 400], "log10_rate_constant_cm3_per_molecule_and_s": {"ωB97M-V": [-35.3, -30.6, -27.6, -25.4], "PW6B95-D3(BJ)": [-34.4, -29.9, -27.0, -24.9], "PBE0-D3(BJ)": [-33.1, -28.9, -26.2, -24.2], "r²SCAN-D4": [-32.8, -28.7, -26.0, -24.1], "CCSD(T)": [-37.0, -32.0, -28.7, -26.4], "range": [4.2, 3.3, 2.7, 2.3]}, "ωB97M-V_log10_chance_per_collision": [-25.9, -21.3, -18.3, -16.2], "ωB97M-V_limited_at_300_°C_by": "a saddle", "ωB97M-V_tunnelling_factor_at_the_highest_saddle": [1.2, 1.1, 1.1, 1.0]}, "run_times": ["search over shapes, conformers and spins, with the learned potential OrbMol-v2, 4 runs (2 to 11 atoms): 9 to 18 s each on 4 vCPUs (AMD EPYC, Intel Xeon).", "ωB97X-D3(BJ) relaxations and vibrations, and single points in four functionals, in PySCF, 4 runs (2 to 11 atoms): 8 to 248 s each on 4 vCPUs (AMD EPYC).", "search for a reaction's path, with the learned potential OrbMol-v2, 2 runs (13 atoms): 479 to 628 s each on 16 vCPUs (AMD EPYC).", "ωB97X-D3(BJ) saddle search and vibrations, and single points in four functionals, in PySCF (13 atoms): 667 s on 8 vCPUs (AMD EPYC).", "CCSD(T) in a triple-zeta basis, and MP2 in that and a quadruple-zeta one, in PySCF (13 atoms): 952 s on 16 vCPUs (AMD EPYC).", "CCSD(T) in a triple-zeta basis, and MP2 in that and a quadruple-zeta one, in PySCF, 2 runs (8 to 11 atoms): 189 to 328 s each on 8 vCPUs (AMD EPYC).", "CCSD(T) in a triple-zeta basis, and MP2 in that and a quadruple-zeta one, in PySCF, 2 runs (2 to 5 atoms): 4 to 7 s each on 4 vCPUs (AMD EPYC)."]}